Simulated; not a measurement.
{"formula": "In5AtBr4", "space_group": "C2/m", "property": "Bader charges", "method": {"name": "r²SCAN+rVV10, with Bader's analysis of the density", "program": "our DFT code", "known_error": "In our tests on over 100 crystals, our DFT code's and VASP's mean charges of an element differed by 0.01 e in the median, and by about 0.3 e at most, in perchlorates, where our DFT code's match a calculation with all the electrons."}, "notes": ["Sites are numbered by element in the order of the structure's list, and are given only where an element's atoms differ by 0.05 e or more.", "A Bader charge is not an oxidation state: in a salt it's usually smaller, and in an alloy it also counts how the atoms share the space.", "Our own script averages the atoms' charges, and gives any maximum of the density on a bond between two like atoms of a non-metal or metalloid to those atoms.", "The values leave out spin–orbit coupling.", "The remaining notes are on the crystal's structure and ground state.", "Nearly all the compounds of At from which the hull is built are copies of like elements' compounds, so a missing competing phase is likelier than usual.", "Spin–orbit coupling, left out unless a result names it, is strong in At. In our r²SCAN tests it raised four astatides' formation energies by 0.2 eV per At atom, lowered KAtF₄'s by as much, and narrowed the astatides' gaps by up to 0.9 eV.", "With spin–orbit coupling a gap in r²SCAN+rVV10 is usually too narrow, so it needn't be nearer the real one than the gap without."], "caution": "The crystal's structure or ground state is in some doubt; see the notes after the results.", "values": {"mean_charges_e": {"In": 0.66, "At": -0.52, "Br": -0.7}, "charges_of_unlike_sites_e": {"In1": 0.71, "In2": 0.67, "In3": 0.63}, "mean_basin_volumes_Å3": {"In": 29.0, "At": 50.0, "Br": 35.7}}, "structure": {"cell": {"a": 14.386, "b": 4.515, "c": 11.563, "beta": 115.86}, "sites": [["In", "2a", 0, 0, 0], ["In", "4i", 0.2067, 0, 0.8685], ["In", "4i", 0.3538, 0, 0.5683], ["At", "2c", 0, 0, 0.5], ["Br", "4i", 0.2206, 0, 0.2506], ["Br", "4i", 0.465, 0, 0.1754]], "relaxed_in": "r²SCAN+rVV10", "starting_structure": "a guess, made by putting other elements into another crystal's structure, with its cell estimated from like compounds, by learned potentials and a fit to DFT's volumes"}, "ground_state": {"method": "r²SCAN+rVV10", "program": "our DFT code", "energy_above_hull_meV_per_atom": 60, "magnetic_order": "none"}, "notes_on_the_results": {"notes": ["The remaining notes are on the crystal's structure and ground state.", "At its size, the gap in r²SCAN+rVV10 is typically 20 to 40% too narrow, by our tests, and can be under half the real one."]}, "run_times": {"this_property": ["Our DFT code, r²SCAN+rVV10 single point with Bader charges (10 atoms, 120 k-points): 15 s on 16 vCPUs (Intel Xeon)."]}}